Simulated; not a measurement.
{"series": "Thermal ALD on W(110) with O2 and then CH3OH", "what_changes": "the metal's precursor", "about": "These values are gathered from the members' own records, and the series may have further members that aren't given here. A pair of members is compared in the methods that have both. The methods disagree on it if two put it in opposite orders, each by more than any stated margin, and it's otherwise too close to tell if one is within that margin. Signs are counted likewise. A percentage is null where the mean size is within the margin. Agreement between methods doesn't show that they're right.", "quantities": [{"quantity": "the lowest temperature at which the film grows, limited or not, in K", "methods_and_checks": ["Our own mean-field simulations of thermal ALD on one face of the film, every 25 °C from 50 to 650 °C, with rate constants from plane-wave DFT: rev-vdW-DF2's structures and vibrations, and each functional's single points. Doses are 10 Pa of the precursor for 2 s and 100 Pa of each co-reactant for 10 s. optB88-vdW is close kin to rev-vdW-DF2, and RPBE has no dispersion, which can give a molecule a false barrier to landing. The model has only the film's own surface and buries free carbon only where a quantity says so, so it can miss the decomposition that ends a real window. It assumes that by-products never return, so that an uphill cycle can run, that a dose of Si or B limits itself, and that just one layer of a compound film can react in a cycle, and mixes freely. It also assumes that H and a co-reactant's own species don't crowd the precursor's, though in DFT's layers they do. Many windows rest on that, so a note gives rev-vdW-DF2's value with shared crowding where it differs. Each cycle has its own list of steps, whose choice can change a carbon-bearing precursor's growth hundreds of times, and decide whether there is any. A full layer can jam, since a step's products need their whole size in it, which can give a false lack of growth. Growth can be very sensitive to those sizes: making one residue 7% smaller cut one cycle's a hundredfold, and giving fragments that differ only in H their own sizes, in place of one, moved some onsets by over 200 K, in several functionals alike. Growth counts as the film's where it's near its composition, the precursor doesn't go on depositing with its residues, and no one foreign solid stays favoured, with over one atom a nm² of its foreign elements on the face, through all the doses (in unlimited growth, the precursor's) of the last cycle, or of most of the last ones where they swing. One usually is after some dose, so a real film may be impure. Growth doesn't count as self-limited where a longer dose of the precursor, or of a co-reactant with Al or Zn, was found to raise the deposit steeply, to several layers. All four functionals put every checked deposition from a halide, a carbonyl or RuO4 too far uphill, by about half of its enthalpy's mean size, so a lack of growth, or etching, may be false even where they agree. This model missed our pass mark against published processes (70% of each outcome right, and temperatures within 50 K, better than guessing their median and 75% in order). So did an earlier version, whose cases guided its changes. It ran at its own doses, on flat faces, and is fitted to no case, but wasn't built blind to any. Growth counted, self-limited or not, at any temperature that the paper tried, unless one foreign solid stayed favoured. The figures are rev-vdW-DF2's. Its new cases are too few for a pass. Of 6 processes that grew the metal, it grew it in 3, but all of those are just old cases with one more dose. In 6 that grew an oxide or a nitride, it grew no metal, but nothing else either. For 7 precursors, its temperatures of decomposition were a mean 219 K from the published ones (42% of the absolute temperature; +162 K with its sign), or 120 K (23%; +40 K) if their carbon can become graphite, against 85 K for guessing their median. Many of the published ones are only upper bounds, and one is disputed. On the old cases, which are no test of the changes, it grew the metal in 19 of the 24 that did (RPBE in 4, and rev-vdW-DF2 in 2 if every adsorbate crowds every other), and wrongly in 3 of the 11 that didn't. It was off by 78 K (16%; +58 K) in 18 lowest reported temperatures of growth, against 47 K for guessing, and by 267 K (50%; +255 K) in 8 of decomposition, or 126 K (24%; +37 K) with graphite, against 86 K. Temperatures outside 50 to 650 °C count as those ends, and without graphite 9 of the 15 precursors didn't decompose below 650 °C. Most of the processes that grew the metal burn the ligands of Ru, Rh or Ir, and none confirms the model's growth from a chloride, or of a silicide or an aluminide. The model also missed our pass mark on published processes for Co, Cu, Ni, Pt, W and four nitrides, with no silicide or aluminide among them. They were listed beforehand, but the model was then changed after runs on closely related cycles, and a few weren't calculated. In rev-vdW-DF2 it grew the metal in 13 of 15 that did (7 if every adsorbate crowds every other, and 4 in RPBE), though two of those were only a Cu precursor's own decomposition. The count stayed at 13 until more of nitrogen's steps were added, which made it 14, but that came after these results had been seen, so the gain is no test. It grew the metal in just 2 of 12 more that had been set aside as poorer tests. It grew a conducting nitride in 2 of 10 that did, and only from 450 °C. Of 28 that gave an oxide, another nitride or nothing, it wrongly grew the conductor in 11 (4 with that crowding), and nothing in 14. With O₂ or O₃ as the only co-reactant, all 12 processes of Co, Cu, Ni and W really gave oxides, but it gave the metal in 7. It was off by a mean 122 K (23% of the absolute temperature; +89 K with its sign) in 11 lowest reported temperatures of growth, most of all on the nitrides, against 79 K for guessing their median. In 11 temperatures of decomposition, many only bounds and none on Cu or Ni, it was off by 264 K (51%; +264 K), or 135 K (26%; +84 K) with graphite, against 66 K. Those figures count as 650 °C the 2 that didn't grow below that, and the 7 that didn't decompose (1 with graphite)."], "members": [{"member": "W((CH3)3CN)2(N(CH3)2)2", "note": "None up to 923 K in RPBE. With shared crowding, none. At 525 °C rev-vdW-DF2 favours solid WC after W((CH3)3CN)2(N(CH3)2)2, by 0.27 eV an atom; and W17O47 after O2, by 1.55 eV an atom; and WC after CH3OH, by 0.28 eV an atom. The model keeps such atoms on top, for another dose to remove, so a real film may be less pure, or that solid. The precursor's carbon has no sink in the model's main runs, so any that stays shuts the face, and limits the growth by assumption. A lack of deposition by the precursor alone, or a window's upper end, is therefore no sign that it's stable. In the other limit, if its carbon can also become graphite with no barrier, which may be too easy, the precursor alone first goes on depositing at 450 °C in rev-vdW-DF2. Only bare C atoms and chains become graphite, so any other fragments can jam the face, and delay that by over 100 K. Near or below the simulated amounts of O*, DFT's layers rebuild the face or react, so their saturation is unsure, and a real face may go on reacting.", "rev-vdW-DF2": 798.0, "r²SCAN+rVV10": 898.0, "optB88-vdW": 773.0}, {"member": "W(C6H6)2", "note": "None up to 923 K in RPBE. With shared crowding, none. At 475 °C rev-vdW-DF2 favours solid WC after W(C6H6)2, by 0.39 eV an atom; and W17O47 after O2, by 1.60 eV an atom; and WC after CH3OH, by 0.33 eV an atom. The model keeps such atoms on top, for another dose to remove, so a real film may be less pure, or that solid. The precursor's carbon has no sink in the model's main runs, so any that stays shuts the face, and limits the growth by assumption. A lack of deposition by the precursor alone, or a window's upper end, is therefore no sign that it's stable. In the other limit, if its carbon can also become graphite with no barrier, which may be too easy, the precursor alone first goes on depositing at 200 °C in rev-vdW-DF2. Only bare C atoms and chains become graphite, so any other fragments can jam the face, and delay that by over 100 K. Near or below the simulated amounts of O*, DFT's layers rebuild the face or react, so their saturation is unsure, and a real face may go on reacting.", "rev-vdW-DF2": 748.0, "r²SCAN+rVV10": 523.0, "optB88-vdW": 723.0}, {"member": "W(CH3)6", "note": "None up to 923 K in RPBE. With shared crowding, none. The cycles already deposit from 323 K in r²SCAN+rVV10 (solid W17O47) and 323 K in optB88-vdW (solid W17O47), and only the favouring of that solid keeps this from counting. How much of it would form wasn't calculated. At 150 °C rev-vdW-DF2 favours solid C after W(CH3)6, by 0.59 eV an atom; and W17O47 after O2, by 1.88 eV an atom; and WC after CH3OH, by 0.29 eV an atom. The model keeps such atoms on top, for another dose to remove, so a real film may be less pure, or that solid. The precursor's carbon has no sink in the model's main runs, so any that stays shuts the face, and limits the growth by assumption. A lack of deposition by the precursor alone, or a window's upper end, is therefore no sign that it's stable. In the other limit, if its carbon can also become graphite with no barrier, which may be too easy, the precursor alone first goes on depositing at 100 °C in rev-vdW-DF2. Only bare C atoms and chains become graphite, so any other fragments can jam the face, and delay that by over 100 K. Near or below the simulated amounts of O*, DFT's layers rebuild the face or react, so their saturation is unsure, and a real face may go on reacting.", "rev-vdW-DF2": 373.0, "r²SCAN+rVV10": 448.0, "optB88-vdW": 723.0}, {"member": "W(CO)6", "note": "None up to 923 K in RPBE. With shared crowding, none. At 325 °C rev-vdW-DF2 favours solid WC after W(CO)6, by 0.35 eV an atom; and W17O47 after O2, by 1.73 eV an atom; and WC after CH3OH, by 0.37 eV an atom. The model keeps such atoms on top, for another dose to remove, so a real film may be less pure, or that solid. At 575 to 650 °C in optB88-vdW the deposit rises in step with the precursor's dose, though the precursor alone deposits almost nothing. That run has only the shared steps, and may crowd the precursor's own O, N or Si differently, so either result may be false. The precursor's carbon has no sink in the model's main runs, so any that stays shuts the face, and limits the growth by assumption. A lack of deposition by the precursor alone, or a window's upper end, is therefore no sign that it's stable. In the other limit, if its carbon can also become graphite with no barrier, which may be too easy, the precursor alone still stops up to 650 °C in rev-vdW-DF2. Other residues, or fragments that don't reach bare C, can still shut the face, so that is no sign of stability either. Near or below the simulated amounts of O*, DFT's layers rebuild the face or react, so their saturation is unsure, and a real face may go on reacting.", "rev-vdW-DF2": 523.0, "r²SCAN+rVV10": 423.0, "optB88-vdW": 373.0}, {"member": "WBr5", "note": "None up to 923 K in rev-vdW-DF2, r²SCAN+rVV10, optB88-vdW and RPBE. WBr4 (which is assumed to be as volatile as WCl4) leaves as fast as its vapour pressure in the model allows at 150 °C in rev-vdW-DF2; 200 °C in optB88-vdW. That rate is an upper bound, and the pressure can be several powers of ten off, so any etching, onset or end of growth there is unsure. Near or below the simulated amounts of O*, DFT's layers rebuild the face or react, so their saturation is unsure, and a real face may go on reacting."}, {"member": "WCl5", "note": "None up to 923 K in rev-vdW-DF2, r²SCAN+rVV10, optB88-vdW and RPBE. WCl4 leaves as fast as its vapour pressure in the model allows at 125 °C in rev-vdW-DF2; 75 °C in r²SCAN+rVV10; 150 °C in optB88-vdW. That rate is an upper bound, and the pressure can be several powers of ten off, so any etching, onset or end of growth there is unsure. Near or below the simulated amounts of O*, DFT's layers rebuild the face or react, so their saturation is unsure, and a real face may go on reacting."}, {"member": "WCl6", "note": "None up to 923 K in rev-vdW-DF2, r²SCAN+rVV10, optB88-vdW and RPBE. WCl5 leaves as fast as its vapour pressure in the model allows at 50 °C in optB88-vdW. That rate is an upper bound, and the pressure can be several powers of ten off, so any etching, onset or end of growth there is unsure. Near or below the simulated amounts of O*, DFT's layers rebuild the face or react, so their saturation is unsure, and a real face may go on reacting."}, {"member": "WH2Cp2", "note": "With shared crowding, none. The cycles already deposit from 398 K in optB88-vdW (solid W17O47), and only the favouring of that solid keeps this from counting. How much of it would form wasn't calculated. At 175 °C rev-vdW-DF2 favours solid C after WH2Cp2, by 0.80 eV an atom; and W17O47 after O2, by 1.86 eV an atom; and WC after CH3OH, by 0.35 eV an atom. The model keeps such atoms on top, for another dose to remove, so a real film may be less pure, or that solid. As the precursor lands, a ligand already lets go of much of its hold on the metal, so its binding includes that, and its first barriers aren't those of the whole molecule. Whether a search finds such a form is partly chance, and can make similar precursors' binding differ by over 2 eV. The precursor's carbon has no sink in the model's main runs, so any that stays shuts the face, and limits the growth by assumption. A lack of deposition by the precursor alone, or a window's upper end, is therefore no sign that it's stable. In the other limit, if its carbon can also become graphite with no barrier, which may be too easy, the precursor alone first goes on depositing at 150 °C in rev-vdW-DF2. Only bare C atoms and chains become graphite, so any other fragments can jam the face, and delay that by over 100 K. Near or below the simulated amounts of O*, DFT's layers rebuild the face or react, so their saturation is unsure, and a real face may go on reacting.", "rev-vdW-DF2": 398.0, "r²SCAN+rVV10": 423.0, "optB88-vdW": 723.0, "RPBE": 398.0}, {"member": "WO2Cl2", "note": "None up to 923 K in rev-vdW-DF2, r²SCAN+rVV10, optB88-vdW and RPBE. In rev-vdW-DF2 WO2Cl2's dose is over 10,000 times its vapour pressure at 50 °C, so it would probably just condense there. The model doesn't let it, so any growth there may be false. Near or below the simulated amounts of O*, DFT's layers rebuild the face or react, so their saturation is unsure, and a real face may go on reacting."}, {"member": "WOCl4", "note": "None up to 923 K in rev-vdW-DF2, r²SCAN+rVV10, optB88-vdW and RPBE. WCl4 leaves as fast as its vapour pressure in the model allows at 75 °C in r²SCAN+rVV10. That rate is an upper bound, and the pressure can be several powers of ten off, so any etching, onset or end of growth there is unsure. Near or below the simulated amounts of O*, DFT's layers rebuild the face or react, so their saturation is unsure, and a real face may go on reacting."}], "agreement": {"margin": 25.0, "all methods but RPBE": {"on_each_member's_sign": {"agree": 5, "disagree": 0}, "on_each_pair's_order": {"agree": 5, "disagree": 2, "too_close_to_tell": 3}}, "all methods": {"on_each_member's_sign": {"agree": 5, "disagree": 0}, "on_each_pair's_order": {"agree": 5, "disagree": 2, "too_close_to_tell": 3}}, "r²SCAN+rVV10 against rev-vdW-DF2": {"on_each_member's_sign": {"agree": 5, "disagree": 0}, "on_each_pair's_order": {"agree": 7, "disagree": 0, "too_close_to_tell": 3}, "mean_difference": -25.0, "mean_absolute_difference_as_percent_of_the_mean_size": 18.5, "mean_absolute_difference_in_changes_between_members_as_percent_of_their_mean_size": 68.8}, "optB88-vdW against rev-vdW-DF2": {"on_each_member's_sign": {"agree": 5, "disagree": 0}, "on_each_pair's_order": {"agree": 5, "disagree": 2, "too_close_to_tell": 3}, "mean_difference": 95.0, "mean_absolute_difference_as_percent_of_the_mean_size": 30.8, "mean_absolute_difference_in_changes_between_members_as_percent_of_their_mean_size": 112.5}}}, {"quantity": "the lowest temperature at which one dose of the precursor by itself leaves a C atom a nm² in broken ligands, in K", "methods_and_checks": ["Our own mean-field simulations of thermal ALD on one face of the film, every 25 °C from 50 to 650 °C, with rate constants from plane-wave DFT: rev-vdW-DF2's structures and vibrations, and each functional's single points. Doses are 10 Pa of the precursor for 2 s and 100 Pa of each co-reactant for 10 s. optB88-vdW is close kin to rev-vdW-DF2, and RPBE has no dispersion, which can give a molecule a false barrier to landing. The model has only the film's own surface and buries free carbon only where a quantity says so, so it can miss the decomposition that ends a real window. It assumes that by-products never return, so that an uphill cycle can run, that a dose of Si or B limits itself, and that just one layer of a compound film can react in a cycle, and mixes freely. It also assumes that H and a co-reactant's own species don't crowd the precursor's, though in DFT's layers they do. Many windows rest on that, so a note gives rev-vdW-DF2's value with shared crowding where it differs. Each cycle has its own list of steps, whose choice can change a carbon-bearing precursor's growth hundreds of times, and decide whether there is any. A full layer can jam, since a step's products need their whole size in it, which can give a false lack of growth. Growth can be very sensitive to those sizes: making one residue 7% smaller cut one cycle's a hundredfold, and giving fragments that differ only in H their own sizes, in place of one, moved some onsets by over 200 K, in several functionals alike. Growth counts as the film's where it's near its composition, the precursor doesn't go on depositing with its residues, and no one foreign solid stays favoured, with over one atom a nm² of its foreign elements on the face, through all the doses (in unlimited growth, the precursor's) of the last cycle, or of most of the last ones where they swing. One usually is after some dose, so a real film may be impure. Growth doesn't count as self-limited where a longer dose of the precursor, or of a co-reactant with Al or Zn, was found to raise the deposit steeply, to several layers. All four functionals put every checked deposition from a halide, a carbonyl or RuO4 too far uphill, by about half of its enthalpy's mean size, so a lack of growth, or etching, may be false even where they agree. This model missed our pass mark against published processes (70% of each outcome right, and temperatures within 50 K, better than guessing their median and 75% in order). So did an earlier version, whose cases guided its changes. It ran at its own doses, on flat faces, and is fitted to no case, but wasn't built blind to any. Growth counted, self-limited or not, at any temperature that the paper tried, unless one foreign solid stayed favoured. The figures are rev-vdW-DF2's. Its new cases are too few for a pass. Of 6 processes that grew the metal, it grew it in 3, but all of those are just old cases with one more dose. In 6 that grew an oxide or a nitride, it grew no metal, but nothing else either. For 7 precursors, its temperatures of decomposition were a mean 219 K from the published ones (42% of the absolute temperature; +162 K with its sign), or 120 K (23%; +40 K) if their carbon can become graphite, against 85 K for guessing their median. Many of the published ones are only upper bounds, and one is disputed. On the old cases, which are no test of the changes, it grew the metal in 19 of the 24 that did (RPBE in 4, and rev-vdW-DF2 in 2 if every adsorbate crowds every other), and wrongly in 3 of the 11 that didn't. It was off by 78 K (16%; +58 K) in 18 lowest reported temperatures of growth, against 47 K for guessing, and by 267 K (50%; +255 K) in 8 of decomposition, or 126 K (24%; +37 K) with graphite, against 86 K. Temperatures outside 50 to 650 °C count as those ends, and without graphite 9 of the 15 precursors didn't decompose below 650 °C. Most of the processes that grew the metal burn the ligands of Ru, Rh or Ir, and none confirms the model's growth from a chloride, or of a silicide or an aluminide. The model also missed our pass mark on published processes for Co, Cu, Ni, Pt, W and four nitrides, with no silicide or aluminide among them. They were listed beforehand, but the model was then changed after runs on closely related cycles, and a few weren't calculated. In rev-vdW-DF2 it grew the metal in 13 of 15 that did (7 if every adsorbate crowds every other, and 4 in RPBE), though two of those were only a Cu precursor's own decomposition. The count stayed at 13 until more of nitrogen's steps were added, which made it 14, but that came after these results had been seen, so the gain is no test. It grew the metal in just 2 of 12 more that had been set aside as poorer tests. It grew a conducting nitride in 2 of 10 that did, and only from 450 °C. Of 28 that gave an oxide, another nitride or nothing, it wrongly grew the conductor in 11 (4 with that crowding), and nothing in 14. With O₂ or O₃ as the only co-reactant, all 12 processes of Co, Cu, Ni and W really gave oxides, but it gave the metal in 7. It was off by a mean 122 K (23% of the absolute temperature; +89 K with its sign) in 11 lowest reported temperatures of growth, most of all on the nitrides, against 79 K for guessing their median. In 11 temperatures of decomposition, many only bounds and none on Cu or Ni, it was off by 264 K (51%; +264 K), or 135 K (26%; +84 K) with graphite, against 66 K. Those figures count as 650 °C the 2 that didn't grow below that, and the 7 that didn't decompose (1 with graphite)."], "members": [{"member": "W((CH3)3CN)2(N(CH3)2)2", "note": "Perhaps lower in rev-vdW-DF2, r²SCAN+rVV10, optB88-vdW and RPBE. The precursor's carbon has no sink in the model's main runs, so any that stays shuts the face, and limits the growth by assumption. A lack of deposition by the precursor alone, or a window's upper end, is therefore no sign that it's stable. In the other limit, if its carbon can also become graphite with no barrier, which may be too easy, the precursor alone first goes on depositing at 450 °C in rev-vdW-DF2. Only bare C atoms and chains become graphite, so any other fragments can jam the face, and delay that by over 100 K.", "rev-vdW-DF2": 323.0, "r²SCAN+rVV10": 323.0, "optB88-vdW": 323.0, "RPBE": 323.0}, {"member": "W(C6H6)2", "note": "None up to 923 K in RPBE. Perhaps lower in rev-vdW-DF2, r²SCAN+rVV10 and optB88-vdW. The precursor's carbon has no sink in the model's main runs, so any that stays shuts the face, and limits the growth by assumption. A lack of deposition by the precursor alone, or a window's upper end, is therefore no sign that it's stable. In the other limit, if its carbon can also become graphite with no barrier, which may be too easy, the precursor alone first goes on depositing at 200 °C in rev-vdW-DF2. Only bare C atoms and chains become graphite, so any other fragments can jam the face, and delay that by over 100 K.", "rev-vdW-DF2": 323.0, "r²SCAN+rVV10": 323.0, "optB88-vdW": 323.0}, {"member": "W(CH3)6", "note": "None up to 923 K in RPBE. Perhaps lower in rev-vdW-DF2, r²SCAN+rVV10 and optB88-vdW. The precursor's carbon has no sink in the model's main runs, so any that stays shuts the face, and limits the growth by assumption. A lack of deposition by the precursor alone, or a window's upper end, is therefore no sign that it's stable. In the other limit, if its carbon can also become graphite with no barrier, which may be too easy, the precursor alone first goes on depositing at 100 °C in rev-vdW-DF2. Only bare C atoms and chains become graphite, so any other fragments can jam the face, and delay that by over 100 K.", "rev-vdW-DF2": 323.0, "r²SCAN+rVV10": 323.0, "optB88-vdW": 323.0}, {"member": "W(CO)6", "note": "None up to 923 K in RPBE. Perhaps lower in r²SCAN+rVV10 and optB88-vdW. At 575 to 650 °C in optB88-vdW the deposit rises in step with the precursor's dose, though the precursor alone deposits almost nothing. That run has only the shared steps, and may crowd the precursor's own O, N or Si differently, so either result may be false. The precursor's carbon has no sink in the model's main runs, so any that stays shuts the face, and limits the growth by assumption. A lack of deposition by the precursor alone, or a window's upper end, is therefore no sign that it's stable. In the other limit, if its carbon can also become graphite with no barrier, which may be too easy, the precursor alone still stops up to 650 °C in rev-vdW-DF2. Other residues, or fragments that don't reach bare C, can still shut the face, so that is no sign of stability either. Near or below the simulated amounts of O*, DFT's layers rebuild the face or react, so their saturation is unsure, and a real face may go on reacting.", "rev-vdW-DF2": 548.0, "r²SCAN+rVV10": 323.0, "optB88-vdW": 323.0}, {"member": "WH2Cp2", "note": "Perhaps lower in rev-vdW-DF2, r²SCAN+rVV10, optB88-vdW and RPBE. As the precursor lands, a ligand already lets go of much of its hold on the metal, so its binding includes that, and its first barriers aren't those of the whole molecule. Whether a search finds such a form is partly chance, and can make similar precursors' binding differ by over 2 eV. The precursor's carbon has no sink in the model's main runs, so any that stays shuts the face, and limits the growth by assumption. A lack of deposition by the precursor alone, or a window's upper end, is therefore no sign that it's stable. In the other limit, if its carbon can also become graphite with no barrier, which may be too easy, the precursor alone first goes on depositing at 150 °C in rev-vdW-DF2. Only bare C atoms and chains become graphite, so any other fragments can jam the face, and delay that by over 100 K.", "rev-vdW-DF2": 323.0, "r²SCAN+rVV10": 323.0, "optB88-vdW": 323.0, "RPBE": 323.0}], "agreement": {"margin": 25.0, "all methods but RPBE": {"on_each_member's_sign": {"agree": 5, "disagree": 0}, "on_each_pair's_order": {"agree": 0, "disagree": 0, "too_close_to_tell": 10}}, "all methods": {"on_each_member's_sign": {"agree": 5, "disagree": 0}, "on_each_pair's_order": {"agree": 0, "disagree": 0, "too_close_to_tell": 10}}, "r²SCAN+rVV10 against rev-vdW-DF2": {"on_each_member's_sign": {"agree": 5, "disagree": 0}, "on_each_pair's_order": {"agree": 0, "disagree": 0, "too_close_to_tell": 10}, "mean_difference": -45.0, "mean_absolute_difference_as_percent_of_the_mean_size": 12.2, "mean_absolute_difference_in_changes_between_members_as_percent_of_their_mean_size": 100.0}, "optB88-vdW against rev-vdW-DF2": {"on_each_member's_sign": {"agree": 5, "disagree": 0}, "on_each_pair's_order": {"agree": 0, "disagree": 0, "too_close_to_tell": 10}, "mean_difference": -45.0, "mean_absolute_difference_as_percent_of_the_mean_size": 12.2, "mean_absolute_difference_in_changes_between_members_as_percent_of_their_mean_size": 100.0}, "RPBE against rev-vdW-DF2": {"on_each_member's_sign": {"agree": 2, "disagree": 0}, "on_each_pair's_order": {"agree": 0, "disagree": 0, "too_close_to_tell": 1}, "mean_difference": 0.0, "mean_absolute_difference_as_percent_of_the_mean_size": 0.0, "mean_absolute_difference_in_changes_between_members_as_percent_of_their_mean_size": null}}}, {"quantity": "the lowest temperature at which the precursor by itself goes on depositing if its carbon can also become graphite with no barrier, in K", "methods_and_checks": ["Our own mean-field simulations of thermal ALD on one face of the film, every 25 °C from 50 to 650 °C, with rate constants from plane-wave DFT: rev-vdW-DF2's structures and vibrations, and each functional's single points. Doses are 10 Pa of the precursor for 2 s and 100 Pa of each co-reactant for 10 s. optB88-vdW is close kin to rev-vdW-DF2, and RPBE has no dispersion, which can give a molecule a false barrier to landing. The model has only the film's own surface and buries free carbon only where a quantity says so, so it can miss the decomposition that ends a real window. It assumes that by-products never return, so that an uphill cycle can run, that a dose of Si or B limits itself, and that just one layer of a compound film can react in a cycle, and mixes freely. It also assumes that H and a co-reactant's own species don't crowd the precursor's, though in DFT's layers they do. Many windows rest on that, so a note gives rev-vdW-DF2's value with shared crowding where it differs. Each cycle has its own list of steps, whose choice can change a carbon-bearing precursor's growth hundreds of times, and decide whether there is any. A full layer can jam, since a step's products need their whole size in it, which can give a false lack of growth. Growth can be very sensitive to those sizes: making one residue 7% smaller cut one cycle's a hundredfold, and giving fragments that differ only in H their own sizes, in place of one, moved some onsets by over 200 K, in several functionals alike. Growth counts as the film's where it's near its composition, the precursor doesn't go on depositing with its residues, and no one foreign solid stays favoured, with over one atom a nm² of its foreign elements on the face, through all the doses (in unlimited growth, the precursor's) of the last cycle, or of most of the last ones where they swing. One usually is after some dose, so a real film may be impure. Growth doesn't count as self-limited where a longer dose of the precursor, or of a co-reactant with Al or Zn, was found to raise the deposit steeply, to several layers. All four functionals put every checked deposition from a halide, a carbonyl or RuO4 too far uphill, by about half of its enthalpy's mean size, so a lack of growth, or etching, may be false even where they agree. This model missed our pass mark against published processes (70% of each outcome right, and temperatures within 50 K, better than guessing their median and 75% in order). So did an earlier version, whose cases guided its changes. It ran at its own doses, on flat faces, and is fitted to no case, but wasn't built blind to any. Growth counted, self-limited or not, at any temperature that the paper tried, unless one foreign solid stayed favoured. The figures are rev-vdW-DF2's. Its new cases are too few for a pass. Of 6 processes that grew the metal, it grew it in 3, but all of those are just old cases with one more dose. In 6 that grew an oxide or a nitride, it grew no metal, but nothing else either. For 7 precursors, its temperatures of decomposition were a mean 219 K from the published ones (42% of the absolute temperature; +162 K with its sign), or 120 K (23%; +40 K) if their carbon can become graphite, against 85 K for guessing their median. Many of the published ones are only upper bounds, and one is disputed. On the old cases, which are no test of the changes, it grew the metal in 19 of the 24 that did (RPBE in 4, and rev-vdW-DF2 in 2 if every adsorbate crowds every other), and wrongly in 3 of the 11 that didn't. It was off by 78 K (16%; +58 K) in 18 lowest reported temperatures of growth, against 47 K for guessing, and by 267 K (50%; +255 K) in 8 of decomposition, or 126 K (24%; +37 K) with graphite, against 86 K. Temperatures outside 50 to 650 °C count as those ends, and without graphite 9 of the 15 precursors didn't decompose below 650 °C. Most of the processes that grew the metal burn the ligands of Ru, Rh or Ir, and none confirms the model's growth from a chloride, or of a silicide or an aluminide. The model also missed our pass mark on published processes for Co, Cu, Ni, Pt, W and four nitrides, with no silicide or aluminide among them. They were listed beforehand, but the model was then changed after runs on closely related cycles, and a few weren't calculated. In rev-vdW-DF2 it grew the metal in 13 of 15 that did (7 if every adsorbate crowds every other, and 4 in RPBE), though two of those were only a Cu precursor's own decomposition. The count stayed at 13 until more of nitrogen's steps were added, which made it 14, but that came after these results had been seen, so the gain is no test. It grew the metal in just 2 of 12 more that had been set aside as poorer tests. It grew a conducting nitride in 2 of 10 that did, and only from 450 °C. Of 28 that gave an oxide, another nitride or nothing, it wrongly grew the conductor in 11 (4 with that crowding), and nothing in 14. With O₂ or O₃ as the only co-reactant, all 12 processes of Co, Cu, Ni and W really gave oxides, but it gave the metal in 7. It was off by a mean 122 K (23% of the absolute temperature; +89 K with its sign) in 11 lowest reported temperatures of growth, most of all on the nitrides, against 79 K for guessing their median. In 11 temperatures of decomposition, many only bounds and none on Cu or Ni, it was off by 264 K (51%; +264 K), or 135 K (26%; +84 K) with graphite, against 66 K. Those figures count as 650 °C the 2 that didn't grow below that, and the 7 that didn't decompose (1 with graphite)."], "members": [{"member": "W((CH3)3CN)2(N(CH3)2)2", "note": "No temperature can be given in RPBE. The precursor's carbon has no sink in the model's main runs, so any that stays shuts the face, and limits the growth by assumption. A lack of deposition by the precursor alone, or a window's upper end, is therefore no sign that it's stable. In the other limit, if its carbon can also become graphite with no barrier, which may be too easy, the precursor alone first goes on depositing at 450 °C in rev-vdW-DF2. Only bare C atoms and chains become graphite, so any other fragments can jam the face, and delay that by over 100 K.", "rev-vdW-DF2": 723.0, "r²SCAN+rVV10": 798.0, "optB88-vdW": 723.0}, {"member": "W(C6H6)2", "note": "No temperature can be given in RPBE. The precursor's carbon has no sink in the model's main runs, so any that stays shuts the face, and limits the growth by assumption. A lack of deposition by the precursor alone, or a window's upper end, is therefore no sign that it's stable. In the other limit, if its carbon can also become graphite with no barrier, which may be too easy, the precursor alone first goes on depositing at 200 °C in rev-vdW-DF2. Only bare C atoms and chains become graphite, so any other fragments can jam the face, and delay that by over 100 K.", "rev-vdW-DF2": 473.0, "r²SCAN+rVV10": 498.0, "optB88-vdW": 423.0}, {"member": "W(CH3)6", "note": "No temperature can be given in RPBE. With shared crowding, 423 K. The precursor's carbon has no sink in the model's main runs, so any that stays shuts the face, and limits the growth by assumption. A lack of deposition by the precursor alone, or a window's upper end, is therefore no sign that it's stable. In the other limit, if its carbon can also become graphite with no barrier, which may be too easy, the precursor alone first goes on depositing at 100 °C in rev-vdW-DF2. Only bare C atoms and chains become graphite, so any other fragments can jam the face, and delay that by over 100 K.", "rev-vdW-DF2": 373.0, "r²SCAN+rVV10": 398.0, "optB88-vdW": 373.0}, {"member": "W(CO)6", "note": "No temperature can be given in rev-vdW-DF2, r²SCAN+rVV10, optB88-vdW and RPBE. At 575 to 650 °C in optB88-vdW the deposit rises in step with the precursor's dose, though the precursor alone deposits almost nothing. That run has only the shared steps, and may crowd the precursor's own O, N or Si differently, so either result may be false. The precursor's carbon has no sink in the model's main runs, so any that stays shuts the face, and limits the growth by assumption. A lack of deposition by the precursor alone, or a window's upper end, is therefore no sign that it's stable. In the other limit, if its carbon can also become graphite with no barrier, which may be too easy, the precursor alone still stops up to 650 °C in rev-vdW-DF2. Other residues, or fragments that don't reach bare C, can still shut the face, so that is no sign of stability either. Near or below the simulated amounts of O*, DFT's layers rebuild the face or react, so their saturation is unsure, and a real face may go on reacting."}, {"member": "WH2Cp2", "note": "With shared crowding, 448 K. As the precursor lands, a ligand already lets go of much of its hold on the metal, so its binding includes that, and its first barriers aren't those of the whole molecule. Whether a search finds such a form is partly chance, and can make similar precursors' binding differ by over 2 eV. The precursor's carbon has no sink in the model's main runs, so any that stays shuts the face, and limits the growth by assumption. A lack of deposition by the precursor alone, or a window's upper end, is therefore no sign that it's stable. In the other limit, if its carbon can also become graphite with no barrier, which may be too easy, the precursor alone first goes on depositing at 150 °C in rev-vdW-DF2. Only bare C atoms and chains become graphite, so any other fragments can jam the face, and delay that by over 100 K.", "rev-vdW-DF2": 423.0, "r²SCAN+rVV10": 448.0, "optB88-vdW": 423.0, "RPBE": 373.0}], "agreement": {"margin": 25.0, "all methods but RPBE": {"on_each_member's_sign": {"agree": 4, "disagree": 0}, "on_each_pair's_order": {"agree": 5, "disagree": 0, "too_close_to_tell": 1}}, "all methods": {"on_each_member's_sign": {"agree": 4, "disagree": 0}, "on_each_pair's_order": {"agree": 5, "disagree": 0, "too_close_to_tell": 1}}, "r²SCAN+rVV10 against rev-vdW-DF2": {"on_each_member's_sign": {"agree": 4, "disagree": 0}, "on_each_pair's_order": {"agree": 6, "disagree": 0}, "mean_difference": 37.5, "mean_absolute_difference_as_percent_of_the_mean_size": 7.5, "mean_absolute_difference_in_changes_between_members_as_percent_of_their_mean_size": 13.6}, "optB88-vdW against rev-vdW-DF2": {"on_each_member's_sign": {"agree": 4, "disagree": 0}, "on_each_pair's_order": {"agree": 5, "disagree": 0, "too_close_to_tell": 1}, "mean_difference": -12.5, "mean_absolute_difference_as_percent_of_the_mean_size": 2.5, "mean_absolute_difference_in_changes_between_members_as_percent_of_their_mean_size": 13.6}}}, {"quantity": "the width of the film's window of self-limited growth up to 400 °C, in K (25 for each temperature in it)", "methods_and_checks": ["Our own mean-field simulations of thermal ALD on one face of the film, every 25 °C from 50 to 650 °C, with rate constants from plane-wave DFT: rev-vdW-DF2's structures and vibrations, and each functional's single points. Doses are 10 Pa of the precursor for 2 s and 100 Pa of each co-reactant for 10 s. optB88-vdW is close kin to rev-vdW-DF2, and RPBE has no dispersion, which can give a molecule a false barrier to landing. The model has only the film's own surface and buries free carbon only where a quantity says so, so it can miss the decomposition that ends a real window. It assumes that by-products never return, so that an uphill cycle can run, that a dose of Si or B limits itself, and that just one layer of a compound film can react in a cycle, and mixes freely. It also assumes that H and a co-reactant's own species don't crowd the precursor's, though in DFT's layers they do. Many windows rest on that, so a note gives rev-vdW-DF2's value with shared crowding where it differs. Each cycle has its own list of steps, whose choice can change a carbon-bearing precursor's growth hundreds of times, and decide whether there is any. A full layer can jam, since a step's products need their whole size in it, which can give a false lack of growth. Growth can be very sensitive to those sizes: making one residue 7% smaller cut one cycle's a hundredfold, and giving fragments that differ only in H their own sizes, in place of one, moved some onsets by over 200 K, in several functionals alike. Growth counts as the film's where it's near its composition, the precursor doesn't go on depositing with its residues, and no one foreign solid stays favoured, with over one atom a nm² of its foreign elements on the face, through all the doses (in unlimited growth, the precursor's) of the last cycle, or of most of the last ones where they swing. One usually is after some dose, so a real film may be impure. Growth doesn't count as self-limited where a longer dose of the precursor, or of a co-reactant with Al or Zn, was found to raise the deposit steeply, to several layers. All four functionals put every checked deposition from a halide, a carbonyl or RuO4 too far uphill, by about half of its enthalpy's mean size, so a lack of growth, or etching, may be false even where they agree. This model missed our pass mark against published processes (70% of each outcome right, and temperatures within 50 K, better than guessing their median and 75% in order). So did an earlier version, whose cases guided its changes. It ran at its own doses, on flat faces, and is fitted to no case, but wasn't built blind to any. Growth counted, self-limited or not, at any temperature that the paper tried, unless one foreign solid stayed favoured. The figures are rev-vdW-DF2's. Its new cases are too few for a pass. Of 6 processes that grew the metal, it grew it in 3, but all of those are just old cases with one more dose. In 6 that grew an oxide or a nitride, it grew no metal, but nothing else either. For 7 precursors, its temperatures of decomposition were a mean 219 K from the published ones (42% of the absolute temperature; +162 K with its sign), or 120 K (23%; +40 K) if their carbon can become graphite, against 85 K for guessing their median. Many of the published ones are only upper bounds, and one is disputed. On the old cases, which are no test of the changes, it grew the metal in 19 of the 24 that did (RPBE in 4, and rev-vdW-DF2 in 2 if every adsorbate crowds every other), and wrongly in 3 of the 11 that didn't. It was off by 78 K (16%; +58 K) in 18 lowest reported temperatures of growth, against 47 K for guessing, and by 267 K (50%; +255 K) in 8 of decomposition, or 126 K (24%; +37 K) with graphite, against 86 K. Temperatures outside 50 to 650 °C count as those ends, and without graphite 9 of the 15 precursors didn't decompose below 650 °C. Most of the processes that grew the metal burn the ligands of Ru, Rh or Ir, and none confirms the model's growth from a chloride, or of a silicide or an aluminide. The model also missed our pass mark on published processes for Co, Cu, Ni, Pt, W and four nitrides, with no silicide or aluminide among them. They were listed beforehand, but the model was then changed after runs on closely related cycles, and a few weren't calculated. In rev-vdW-DF2 it grew the metal in 13 of 15 that did (7 if every adsorbate crowds every other, and 4 in RPBE), though two of those were only a Cu precursor's own decomposition. The count stayed at 13 until more of nitrogen's steps were added, which made it 14, but that came after these results had been seen, so the gain is no test. It grew the metal in just 2 of 12 more that had been set aside as poorer tests. It grew a conducting nitride in 2 of 10 that did, and only from 450 °C. Of 28 that gave an oxide, another nitride or nothing, it wrongly grew the conductor in 11 (4 with that crowding), and nothing in 14. With O₂ or O₃ as the only co-reactant, all 12 processes of Co, Cu, Ni and W really gave oxides, but it gave the metal in 7. It was off by a mean 122 K (23% of the absolute temperature; +89 K with its sign) in 11 lowest reported temperatures of growth, most of all on the nitrides, against 79 K for guessing their median. In 11 temperatures of decomposition, many only bounds and none on Cu or Ni, it was off by 264 K (51%; +264 K), or 135 K (26%; +84 K) with graphite, against 66 K. Those figures count as 650 °C the 2 that didn't grow below that, and the 7 that didn't decompose (1 with graphite)."], "members": [{"member": "W((CH3)3CN)2(N(CH3)2)2", "note": "The precursor's carbon has no sink in the model's main runs, so any that stays shuts the face, and limits the growth by assumption. A lack of deposition by the precursor alone, or a window's upper end, is therefore no sign that it's stable. In the other limit, if its carbon can also become graphite with no barrier, which may be too easy, the precursor alone first goes on depositing at 450 °C in rev-vdW-DF2. Only bare C atoms and chains become graphite, so any other fragments can jam the face, and delay that by over 100 K. Near or below the simulated amounts of O*, DFT's layers rebuild the face or react, so their saturation is unsure, and a real face may go on reacting.", "rev-vdW-DF2": 0.0, "r²SCAN+rVV10": 0.0, "optB88-vdW": 0.0, "RPBE": 0.0}, {"member": "W(C6H6)2", "note": "The precursor's carbon has no sink in the model's main runs, so any that stays shuts the face, and limits the growth by assumption. A lack of deposition by the precursor alone, or a window's upper end, is therefore no sign that it's stable. In the other limit, if its carbon can also become graphite with no barrier, which may be too easy, the precursor alone first goes on depositing at 200 °C in rev-vdW-DF2. Only bare C atoms and chains become graphite, so any other fragments can jam the face, and delay that by over 100 K. Near or below the simulated amounts of O*, DFT's layers rebuild the face or react, so their saturation is unsure, and a real face may go on reacting.", "rev-vdW-DF2": 0.0, "r²SCAN+rVV10": 25.0, "optB88-vdW": 0.0, "RPBE": 0.0}, {"member": "W(CH3)6", "note": "With shared crowding, 0 K. The precursor's own deposition leaves 0 K of rev-vdW-DF2's window if its carbon can also become graphite with no barrier. At 150 °C rev-vdW-DF2 favours solid C after W(CH3)6, by 0.59 eV an atom; and W17O47 after O2, by 1.88 eV an atom; and WC after CH3OH, by 0.29 eV an atom. The model keeps such atoms on top, for another dose to remove, so a real film may be less pure, or that solid. The precursor's carbon has no sink in the model's main runs, so any that stays shuts the face, and limits the growth by assumption. A lack of deposition by the precursor alone, or a window's upper end, is therefore no sign that it's stable. In the other limit, if its carbon can also become graphite with no barrier, which may be too easy, the precursor alone first goes on depositing at 100 °C in rev-vdW-DF2. Only bare C atoms and chains become graphite, so any other fragments can jam the face, and delay that by over 100 K. Near or below the simulated amounts of O*, DFT's layers rebuild the face or react, so their saturation is unsure, and a real face may go on reacting.", "rev-vdW-DF2": 125.0, "r²SCAN+rVV10": 100.0, "optB88-vdW": 0.0, "RPBE": 0.0}, {"member": "W(CO)6", "note": "With shared crowding, 0 K. At 325 °C rev-vdW-DF2 favours solid WC after W(CO)6, by 0.35 eV an atom; and W17O47 after O2, by 1.73 eV an atom; and WC after CH3OH, by 0.37 eV an atom. The model keeps such atoms on top, for another dose to remove, so a real film may be less pure, or that solid. At 575 to 650 °C in optB88-vdW the deposit rises in step with the precursor's dose, though the precursor alone deposits almost nothing. That run has only the shared steps, and may crowd the precursor's own O, N or Si differently, so either result may be false. The precursor's carbon has no sink in the model's main runs, so any that stays shuts the face, and limits the growth by assumption. A lack of deposition by the precursor alone, or a window's upper end, is therefore no sign that it's stable. In the other limit, if its carbon can also become graphite with no barrier, which may be too easy, the precursor alone still stops up to 650 °C in rev-vdW-DF2. Other residues, or fragments that don't reach bare C, can still shut the face, so that is no sign of stability either. Near or below the simulated amounts of O*, DFT's layers rebuild the face or react, so their saturation is unsure, and a real face may go on reacting.", "rev-vdW-DF2": 175.0, "r²SCAN+rVV10": 275.0, "optB88-vdW": 275.0, "RPBE": 0.0}, {"member": "WBr5", "note": "WBr4 (which is assumed to be as volatile as WCl4) leaves as fast as its vapour pressure in the model allows at 150 °C in rev-vdW-DF2; 200 °C in optB88-vdW. That rate is an upper bound, and the pressure can be several powers of ten off, so any etching, onset or end of growth there is unsure. Near or below the simulated amounts of O*, DFT's layers rebuild the face or react, so their saturation is unsure, and a real face may go on reacting.", "rev-vdW-DF2": 0.0, "r²SCAN+rVV10": 0.0, "optB88-vdW": 0.0, "RPBE": 0.0}, {"member": "WCl5", "note": "WCl4 leaves as fast as its vapour pressure in the model allows at 125 °C in rev-vdW-DF2; 75 °C in r²SCAN+rVV10; 150 °C in optB88-vdW. That rate is an upper bound, and the pressure can be several powers of ten off, so any etching, onset or end of growth there is unsure. Near or below the simulated amounts of O*, DFT's layers rebuild the face or react, so their saturation is unsure, and a real face may go on reacting.", "rev-vdW-DF2": 0.0, "r²SCAN+rVV10": 0.0, "optB88-vdW": 0.0, "RPBE": 0.0}, {"member": "WCl6", "note": "WCl5 leaves as fast as its vapour pressure in the model allows at 50 °C in optB88-vdW. That rate is an upper bound, and the pressure can be several powers of ten off, so any etching, onset or end of growth there is unsure. Near or below the simulated amounts of O*, DFT's layers rebuild the face or react, so their saturation is unsure, and a real face may go on reacting.", "rev-vdW-DF2": 0.0, "r²SCAN+rVV10": 0.0, "optB88-vdW": 0.0, "RPBE": 0.0}, {"member": "WH2Cp2", "note": "With shared crowding, 0 K. The precursor's own deposition leaves 25 K of rev-vdW-DF2's window if its carbon can also become graphite with no barrier. At 175 °C rev-vdW-DF2 favours solid C after WH2Cp2, by 0.80 eV an atom; and W17O47 after O2, by 1.86 eV an atom; and WC after CH3OH, by 0.35 eV an atom. The model keeps such atoms on top, for another dose to remove, so a real film may be less pure, or that solid. As the precursor lands, a ligand already lets go of much of its hold on the metal, so its binding includes that, and its first barriers aren't those of the whole molecule. Whether a search finds such a form is partly chance, and can make similar precursors' binding differ by over 2 eV. The precursor's carbon has no sink in the model's main runs, so any that stays shuts the face, and limits the growth by assumption. A lack of deposition by the precursor alone, or a window's upper end, is therefore no sign that it's stable. In the other limit, if its carbon can also become graphite with no barrier, which may be too easy, the precursor alone first goes on depositing at 150 °C in rev-vdW-DF2. Only bare C atoms and chains become graphite, so any other fragments can jam the face, and delay that by over 100 K. Near or below the simulated amounts of O*, DFT's layers rebuild the face or react, so their saturation is unsure, and a real face may go on reacting.", "rev-vdW-DF2": 100.0, "r²SCAN+rVV10": 125.0, "optB88-vdW": 0.0, "RPBE": 300.0}, {"member": "WO2Cl2", "note": "In rev-vdW-DF2 WO2Cl2's dose is over 10,000 times its vapour pressure at 50 °C, so it would probably just condense there. The model doesn't let it, so any growth there may be false. Near or below the simulated amounts of O*, DFT's layers rebuild the face or react, so their saturation is unsure, and a real face may go on reacting.", "rev-vdW-DF2": 0.0, "r²SCAN+rVV10": 0.0, "optB88-vdW": 0.0, "RPBE": 0.0}, {"member": "WOCl4", "note": "WCl4 leaves as fast as its vapour pressure in the model allows at 75 °C in r²SCAN+rVV10. That rate is an upper bound, and the pressure can be several powers of ten off, so any etching, onset or end of growth there is unsure. Near or below the simulated amounts of O*, DFT's layers rebuild the face or react, so their saturation is unsure, and a real face may go on reacting.", "rev-vdW-DF2": 0.0, "r²SCAN+rVV10": 0.0, "optB88-vdW": 0.0, "RPBE": 0.0}], "agreement": {"margin": 25.0, "all methods but RPBE": {"on_each_member's_sign": {"agree": 1, "disagree": 0, "too_close_to_tell": 9}, "on_each_pair's_order": {"agree": 9, "disagree": 0, "too_close_to_tell": 36}}, "all methods": {"on_each_member's_sign": {"agree": 0, "disagree": 0, "too_close_to_tell": 10}, "on_each_pair's_order": {"agree": 0, "disagree": 1, "too_close_to_tell": 44}}, "r²SCAN+rVV10 against rev-vdW-DF2": {"on_each_member's_sign": {"agree": 3, "disagree": 0, "too_close_to_tell": 7}, "on_each_pair's_order": {"agree": 23, "disagree": 0, "too_close_to_tell": 22}, "mean_difference": 12.5, "mean_absolute_difference_as_percent_of_the_mean_size": 43.8, "mean_absolute_difference_in_changes_between_members_as_percent_of_their_mean_size": 48.3}, "optB88-vdW against rev-vdW-DF2": {"on_each_member's_sign": {"agree": 1, "disagree": 0, "too_close_to_tell": 9}, "on_each_pair's_order": {"agree": 9, "disagree": 0, "too_close_to_tell": 36}, "mean_difference": -12.5, "mean_absolute_difference_as_percent_of_the_mean_size": 81.2, "mean_absolute_difference_in_changes_between_members_as_percent_of_their_mean_size": 92.4}, "RPBE against rev-vdW-DF2": {"on_each_member's_sign": {"agree": 1, "disagree": 0, "too_close_to_tell": 9}, "on_each_pair's_order": {"agree": 7, "disagree": 1, "too_close_to_tell": 37}, "mean_difference": -10.0, "mean_absolute_difference_as_percent_of_the_mean_size": 125.0, "mean_absolute_difference_in_changes_between_members_as_percent_of_their_mean_size": 144.1}}}]}